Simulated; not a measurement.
{"series": "Adsorption of the compounds MCl3 on TiN(111), with a full layer of NH in the places of the next N", "what_changes": "the central atom M", "about": "These values are gathered from the members' own records, and the series may have further members that aren't given here. A pair of members is compared in the methods that have both. The methods disagree on it if two put it in opposite orders, each by more than any stated margin, and it's otherwise too close to tell if one is within that margin. Signs are counted likewise. A percentage is null where the mean size is within the margin. Agreement between methods doesn't show that they're right.", "quantities": [{"quantity": "adsorption energy, in eV", "methods_and_checks": ["Plane-wave PAW DFT, with one adsorbate in a periodic slab's cell. A learned potential proposed the poses, r²SCAN+rVV10 relaxed the best, and the other functionals took its lowest structure, which they relaxed again on metals and left as it was elsewhere, so another form may be lower in them. Each value is for the lowest structure found in which the adsorbate stays whole, counted from the clean slab and the free adsorbate, and is negative for binding. A member that reacted in every start, or in effect in its lowest structure, is missing. Reactions weren't searched for and no barrier was calculated, so a member with no remark on a lower product may be only metastable too. Members can also differ in their cell, as each one's coverage shows, and unlike surfaces in their slab's thickness and in how fully they're ended."], "members": [{"member": "BCl3", "note": "1.1 per nm²; B bonded to the surface's N at 1.49 Å, hydrogen-bonded, with 1 N–H bond of the slab opened; its class is unchecked against measurements", "r²SCAN+rVV10": -1.26, "rev-vdW-DF2": -1.17, "vdW-DF2": -0.61}, {"member": "AlCl3", "note": "1.1 per nm²; Al bonded to the surface's N at 1.86 Å, hydrogen-bonded, with 1 N–H bond of the slab opened; counted from the monomer, though its vapour can be largely dimers; its class is unchecked against measurements", "r²SCAN+rVV10": -2.37, "rev-vdW-DF2": -2.15, "vdW-DF2": -1.74}, {"member": "PCl3", "note": "1.1 per nm²; no bond to the surface; its class is unchecked against measurements", "r²SCAN+rVV10": -0.42, "rev-vdW-DF2": -0.37, "vdW-DF2": -0.44}, {"member": "GaCl3", "note": "1.1 per nm²; Ga bonded to the surface's N at 1.95 Å, hydrogen-bonded; counted from the monomer, though its vapour can be largely dimers; its class is unchecked against measurements", "r²SCAN+rVV10": -1.8, "rev-vdW-DF2": -1.56, "vdW-DF2": -1.2}, {"member": "InCl3", "note": "1.1 per nm²; In bonded to the surface's N at 2.10 Å, hydrogen-bonded, with 1 N–H bond of the slab opened; counted from the monomer, though its vapour can be largely dimers; its class is unchecked against measurements", "r²SCAN+rVV10": -2.19, "rev-vdW-DF2": -1.9, "vdW-DF2": -1.58}], "agreement": {"margin": 0.05, "all methods": {"on_each_member's_sign": {"agree": 5, "disagree": 0}, "on_each_pair's_order": {"agree": 10, "disagree": 0}}, "rev-vdW-DF2 against r²SCAN+rVV10": {"on_each_member's_sign": {"agree": 5, "disagree": 0}, "on_each_pair's_order": {"agree": 10, "disagree": 0}, "mean_difference": 0.178, "mean_absolute_difference_as_percent_of_the_mean_size": 11.1, "mean_absolute_difference_in_changes_between_members_as_percent_of_their_mean_size": 13.0}, "vdW-DF2 against r²SCAN+rVV10": {"on_each_member's_sign": {"agree": 5, "disagree": 0}, "on_each_pair's_order": {"agree": 10, "disagree": 0}, "mean_difference": 0.494, "mean_absolute_difference_as_percent_of_the_mean_size": 31.2, "mean_absolute_difference_in_changes_between_members_as_percent_of_their_mean_size": 28.4}}}]}